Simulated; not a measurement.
{"formula": "Ti4Mn3Ga", "space_group": "P4/mmm", "property": "orbital make-up of the electronic states", "method": {"name": "r²SCAN, with Löwdin's projections of the states", "program": "our DFT code", "known_error": "In our tests on 61 crystals, our DFT code and VASP agreed within 0.05 eV on a centre and 1 point on a share nine times in ten, but another choice of orbitals often changes a share by 10 to 60% of itself, and typically moves a centre by 0.1 eV, or by 0.3 for an early metal's d and 0.7 for a metal's p."}, "notes": ["Our DFT code projects the states on free atoms' orbitals, made orthogonal by Löwdin's method, and our own script averages over energy, so counts and shares are approximate.", "A shell's centre is the mean energy of the middle 80% of its filled states, over all its element's atoms, and its marks are the means around their 10% and 90% points. Its count includes its share of the bonds, so a formally empty shell has one too.", "Energies are from the Fermi level, and states are counted down to −12 eV, or −17 for Ti 3d, Ga 4s and Ga 4p. A shell may have gaps between its marks, so its centre is a mean and needn't be a level. Weight in a distant band can pull a mark far out, and the centre too.", "Densities of states are of both spins, and are converged to about 5%, except beside narrow peaks and in dips. Those at the Fermi level are averaged over about 0.1 eV, so beside a steep edge they take in its tail.", "The rest of the states lies in shells that aren't named, such as most elements' outer s, or in no orbital, as between the atoms. Most metals' empty p shells aren't projected on, so their neighbours' counts and shares take in part of that weight.", "The remaining notes are on the crystal's structure and ground state.", "r²SCAN can give a metal moments that are too large, or that the real one lacks, and can choose the wrong order."], "caution": "The crystal's structure or ground state is in some doubt; see the notes after the results.", "values": {"filled_shells": {"Ti 3d": {"electrons_per_atom": 2.9, "centre_eV": -1.81, "lower_mark_eV": -3.5, "upper_mark_eV": -0.5}, "Mn 3d": {"electrons_per_atom": 5.9, "centre_eV": -1.76, "lower_mark_eV": -3.1, "upper_mark_eV": -0.6}, "Ga 4s": {"electrons_per_atom": 1.2, "centre_eV": -7.02, "lower_mark_eV": -9.2, "upper_mark_eV": -3.5}, "Ga 4p": {"electrons_per_atom": 2.6, "centre_eV": -2.99, "lower_mark_eV": -6.7, "upper_mark_eV": -0.8}}, "states_at_the_fermi_level_per_eV_per_atom": 0.49, "mean_states_per_eV_per_atom_in_ranges_from_the_fermi_level": {"−1.5 to 0 eV": 1.25, "−0.3 to 0 eV": 0.71, "0 to 0.3 eV": 0.46, "0 to 1.5 eV": 0.84}, "shares_at_the_fermi_level_percent": {"Ti 3d": 47, "Mn 3d": 36, "Ga 4p": 4, "the rest": 13}, "states_at_the_fermi_level_per_eV_per_atom_of_its_element": {"Ti 3d": 0.47, "Mn 3d": 0.48, "Ga 4s": 0.006, "Ga 4p": 0.15}}, "structure": {"cell": {"a": 3.045, "c": 12.17}, "sites": [["Ti", "2g", 0, 0, 0.1321], ["Ti", "2g", 0, 0, 0.3631], ["Mn", "1c", 0.5, 0.5, 0], ["Mn", "2h", 0.5, 0.5, 0.2518], ["Ga", "1d", 0.5, 0.5, 0.5]], "relaxed_in": "r²SCAN", "starting_structure": "a guess, made by putting other elements into another crystal's structure, and relaxing or resizing it with learned potentials"}, "ground_state": {"method": "r²SCAN", "program": "our DFT code", "energy_above_hull_meV_per_atom": 7, "magnetic_order": "ferrimagnetic", "kind_of_order_is_decided_in_this_method": false}, "notes_on_the_results": {"notes": ["Within 1.5 eV of the Fermi level the density of states, per eV and atom and averaged over about 0.1 eV, is highest (1.90) at −1.40 eV. It stays above half of that from −1.98 to −0.63 eV, which reaches beyond those 1.5 eV. Within 1.5 eV of the Fermi level it is lowest (0.33) at +0.40 eV.", "The remaining notes are on the crystal's structure and ground state.", "The magnetic order is undecided, since the lowest states are too close to rank with confidence."]}, "run_times": {"this_property": ["Our DFT code, r²SCAN single point with density of states (8 atoms, 432 k-points, 2,904-point k-mesh for the density of states, spin-polarised): 43 s on 16 vCPUs (AMD EPYC)."]}}